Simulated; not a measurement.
{"formula": "Ca3Zn3In8", "space_group": "Immm", "property": "plasma frequency and Fermi velocity", "method": {"name": "r²SCAN", "program": "The DFT code and BoltzTraP2 26.3.1", "known_error": "In our tests on 28 metals, its plasma frequencies missed the measured ones by 13% in the median and were mostly too high, most of all in the magnets Fe and FeSn, at 1.7 and 2.6 times the measured."}, "notes": ["BoltzTraP2 interpolated the bands from 2022 irreducible k-points. The sums over the Fermi surface are at 300 K, without spin–orbit coupling. The plasma frequency is Drude's, unscreened. All electrons are taken to have one mean free path λ, which isn't calculated. Correlations that make electrons heavier are left out."], "caution": "The crystal's structure or ground state is in some doubt; see the notes after the results.", "values": {"plasma_frequency_eV": 4.27, "rms_fermi_velocity_1e5_m_per_s": 7.15, "resistivity_times_mean_free_path_1e-16_ohm_m2": 20.6, "lowest_plasma_frequency_eV": 4.18, "highest_plasma_frequency_eV": 4.33, "resistivity_times_mean_free_path_along_best_axis_1e-16_ohm_m2": 19.2, "resistivity_times_mean_free_path_along_worst_axis_1e-16_ohm_m2": 21.6}, "structure": {"cell": {"a": 4.77, "b": 10.502, "c": 13.324}, "sites": [["Ca", "2a", 0, 0, 0], ["Ca", "4i", 0, 0, 0.2868], ["Zn", "2d", 0.5, 0, 0.5], ["Zn", "4h", 0, 0.1368, 0.5], ["In", "8l", 0, 0.298, 0.1393], ["In", "8l", 0, 0.3596, 0.3646]], "relaxed_in": "r²SCAN", "starting_structure": "a guess, made by putting other elements into a known structure and scaling its cell"}, "ground_state": {"method": "r²SCAN", "program": "dft", "energy_above_hull_meV_per_atom": 64, "magnetic_order": "none"}, "notes_on_the_results": {"notes": ["The plasma frequency is 4.33 eV along a, 4.28 along c and 4.18 along b, with a root mean square of 4.27. On their own k-mesh, these sums have 0.32 states per eV and atom at the Fermi level.", "The resistivity times λ is 19.2 × 10⁻¹⁶ Ω m² along a, 21.1 along b and 21.6 along c, with a harmonic mean of 20.6.", "The remaining notes are on the crystal's structure and ground state.", "The crystal's relaxation moved far from the starting structure."]}, "run_times": {"this_property": ["r²SCAN single point with band energies, 9 runs (14 atoms, 135 k-points): from 13 s (bands at 54 k-points) to 2.4 min (bands at 2,022 k-points) on 16 vCPUs (AMD EPYC), summing to 7.2 min.", "BoltzTraP2, band interpolation and Boltzmann transport, 5 runs (14 atoms): from 7 s (6 bands, 54 irreducible k-points) to 35 s (7 bands, 2,022 irreducible k-points) on 4 vCPUs (AMD EPYC), summing to 70 s.", "Together these used 2.0 vCPU-hours."]}}